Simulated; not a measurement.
{"series": "Substitutional Pt at the ⟨100⟩ edge dislocation in bcc elements", "what_changes": "the host", "about": "These values are gathered from the members' own records, and the series may have further members that aren't given here. A pair of members is compared in the methods that have both. The methods disagree on it if two put it in opposite orders, each by more than any stated margin, and it's otherwise too close to tell if one is within that margin. Signs are counted likewise. A percentage is null where the mean size is within the margin. Agreement between methods doesn't show that they're right.", "quantities": [{"quantity": "the binding energy at the best place found, in eV (positive for attraction)", "methods_and_checks": ["Plane-wave PAW DFT, on periodic arrays of dislocations 1 to 4 nm apart. PBEsol relaxed the structures, or RPBE those of Fe, Co and Ni, and the other methods are single points. This kind of calculation narrowly missed its check against measurements. r²SCAN gave 9 of 13 bindings within a factor of 1.5 (median error 18%), while H in Al, N in Fe, O in Ta and Ag in Al were 36 to 70% too weak. Differences between like cases had 13 of 16 signs right, but a median error of 53%, where 50% was allowed. That covers only the hosts Al, Fe, Ni, Cu, Ag, Ta and W."], "members": [{"member": "Mo", "PBEsol": 1.39, "r²SCAN": 1.48, "RPBE": 1.33}, {"member": "W", "PBEsol": 1.92, "r²SCAN": 2.03, "RPBE": 1.84}], "agreement": {"margin": 0.03, "all methods": {"on_each_member's_sign": {"agree": 2, "disagree": 0}, "on_each_pair's_order": {"agree": 1, "disagree": 0}}, "r²SCAN against PBEsol": {"on_each_member's_sign": {"agree": 2, "disagree": 0}, "on_each_pair's_order": {"agree": 1, "disagree": 0}, "mean_difference": 0.1, "mean_absolute_difference_as_percent_of_the_mean_size": 6.0, "mean_absolute_difference_in_changes_between_members_as_percent_of_their_mean_size": 3.8}, "RPBE against PBEsol": {"on_each_member's_sign": {"agree": 2, "disagree": 0}, "on_each_pair's_order": {"agree": 1, "disagree": 0}, "mean_difference": -0.07, "mean_absolute_difference_as_percent_of_the_mean_size": 4.2, "mean_absolute_difference_in_changes_between_members_as_percent_of_their_mean_size": 3.8}}}]}